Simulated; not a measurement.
{"formula": "GeAt2", "space_group": "R-3m", "property": "relaxed structure and formation energy", "method": {"name": "r²SCAN+rVV10", "program": "our DFT code", "known_error": "On layered crystals in our tests, it missed measured formation enthalpies by 0.08 eV per atom and volumes by 1.9% on average."}, "notes": ["A learned potential took the relaxation's first steps, and DFT finished it. No distortion of lower symmetry was looked for, except any that an order of spins or orbitals brings, so the crystal may be unstable against one.", "The values with spin–orbit coupling rest on a further run, with no atom moved. All the others leave it out. In our tests on six compounds, our DFT code and VASP differed by 0.01 eV per atom on average in the coupling's effect on the formation energy.", "The hull is built from a list of measured and predicted phases of these elements, in the same method. Most of those were relaxed by a learned potential and then loosely by DFT, which in a few left the potential's cell as it was.", "Nearly all the compounds of At from which the hull is built are copies of like elements' compounds, so a missing competing phase is likelier than usual.", "Spin–orbit coupling, left out unless a result names it, is strong in At. In our r²SCAN tests it raised four astatides' formation energies by 0.2 eV per At atom, lowered KAtF₄'s by as much, and narrowed the astatides' gaps by up to 0.9 eV.", "Astatine has no stable isotope, so this crystal is radioactive.", "The gap in r²SCAN+rVV10 is typically 20 to 30% too narrow, by our tests.", "With spin–orbit coupling a gap in r²SCAN+rVV10 is usually too narrow, so it needn't be nearer the real one than the gap without."], "caution": "Some of these results are doubtful; see the notes after them.", "structure": {"cell": {"a": 4.309, "c": 21.278}, "sites": [["Ge", "3a", 0, 0, 0], ["At", "6c", 0, 0, 0.2479]], "relaxed_in": "r²SCAN+rVV10", "before_relaxation": {"source": "a guess, made by putting other elements into another crystal's structure, with its cell estimated from like compounds, by learned potentials and a fit to DFT's volumes", "space_group": "R-3m", "cell": {"a": 4.356, "c": 21.842}, "sites": [["Ge", "3a", 0, 0, 0], ["At", "6c", 0, 0, 0.2483]]}}, "values": {"formation_energy_eV_per_atom": -0.166, "energy_above_hull_meV_per_atom": 0, "band_gap_eV": 1.45, "gap_is_direct": false, "least_direct_gap_eV": 1.48, "density_g_per_cm3": 7.17, "volume_Å3_per_atom": 38.02, "magnetic_order": "none", "formation_energy_with_spin_orbit_eV_per_atom": -0.083, "band_gap_with_spin_orbit_eV": 0.88, "least_direct_gap_with_spin_orbit_eV": 0.88, "dimensions_of_bonding": 2, "is_polar": false, "nearest_neighbours_Å": {"Ge–At": 3.08}, "neighbours": {"Ge": "6 At at 3.08 Å [GeAt₆ octahedron]", "At": "3 Ge at 3.08 Å"}, "lowest_mixture_of_other_formulas": [{"formula": "GeAt3", "space_group": "R-3", "share_of_atoms": 0.889, "formation_energy_eV_per_atom": -0.141, "structure_is_by_analogy": true}, {"formula": "Ge", "share_of_atoms": 0.111}], "energy_above_that_mixture_meV_per_atom": -40}, "notes_on_the_results": {"notes": ["The strongest bonds, judged by their lengths, form layers, and the shortest contact between those is At–At at 4.26 Å.", "The formation energy is relative to diamond Ge and solid At₂ (a calculated form, as the solid has never been made).", "Another structure of this formula, one built by analogy with a form of GeI₂, in space group P-3m1, lies 2 meV per atom below the crystal, which counts as a tie, and has nearly the same volume.", "The relaxed crystal is itself among the listed phases, one built by analogy with a form of GeI₂.", "No moments survive from a start with parallel spins.", "The band gap is indirect, from a point near k = (0.07, 0, 1.48) to the zone-boundary point k = (0, 0, 1.5). At their nearest, the two edges' k-points lie 0.11 Å⁻¹ apart. The least direct gap lies at the zone-boundary point k = (0, 0, 1.5). Here k is in the reciprocal axes of the conventional cell."]}, "run_times": {"relaxation_and_ground_state": ["The learned potential PET-MAD, first guess at the structure, which DFT may not use (3 atoms): 10 s on 4 vCPUs (AMD EPYC).", "Our DFT code, r²SCAN+rVV10 single point, 2 runs (3 atoms): 8 s (64 k-points) and 26 s (108 k-points, spin-polarised) on 4 vCPUs (Intel Xeon).", "Our DFT code, r²SCAN+rVV10 relaxation, 2 runs (3 atoms): 1.7 min (108 k-points, 26 steps) and 1.9 min (392 k-points, 10 steps) on 4 vCPUs.", "Our DFT code, r²SCAN+rVV10 single point with band energies, 3 runs (3 atoms, 108 k-points): from 10 s (bands at 11 k-points) to 14 s (bands at 68 k-points) on 4 vCPUs (Intel Xeon), summing to 35 s.", "Our DFT code, r²SCAN+rVV10+SOC single point with band energies (3 atoms, 64 k-points, bands at 11 k-points): 35 s on 4 vCPUs (Intel Xeon).", "Our DFT code, r²SCAN+rVV10+SOC single point with band energies (3 atoms, 64 k-points, with a search for the band edges over many further k-points): 24 s on 16 vCPUs (Intel Xeon).", "Together these used 28 vCPU-minutes."]}}